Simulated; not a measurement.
{"formula": "Y4NiAl", "space_group": "F-43m", "property": "plasma frequency and Fermi velocity", "method": {"name": "r²SCAN", "program": "The DFT code and BoltzTraP2 26.3.1", "known_error": "In our tests on 28 metals, its plasma frequencies missed the measured ones by 13% in the median and were mostly too high, most of all in the magnets Fe and FeSn, at 1.7 and 2.6 times the measured."}, "notes": ["BoltzTraP2 interpolated the bands from 220 irreducible k-points. The sums over the Fermi surface are at 300 K, without spin–orbit coupling. The plasma frequency is Drude's, unscreened. All electrons are taken to have one mean free path λ, which isn't calculated. Correlations that make electrons heavier are left out."], "values": {"plasma_frequency_eV": 1.61, "rms_fermi_velocity_1e5_m_per_s": 1.57, "resistivity_times_mean_free_path_1e-16_ohm_m2": 32.5}, "structure": {"cell": {"a": 13.428}, "sites": [["Y", "16e", 0.1006, 0.1006, 0.1006], ["Y", "24f", 0.3129, 0, 0], ["Y", "24g", 0.5589, 0.25, 0.25], ["Ni", "16e", 0.8927, 0.8927, 0.8927], ["Al", "16e", 0.3272, 0.3272, 0.3272]], "relaxed_in": "r²SCAN", "starting_structure": "a guess, made by putting other elements into another crystal's structure, and relaxing or resizing it with learned potentials"}, "ground_state": {"method": "r²SCAN", "program": "dft", "energy_above_hull_meV_per_atom": 0, "magnetic_order": "none"}, "notes_on_the_results": {"notes": ["On their own k-mesh, these sums have 1.01 states per eV and atom at the Fermi level."]}, "run_times": {"this_property": ["r²SCAN single point with band energies, 9 runs (24 atoms, 5×5×5 k-mesh): from 13 s (bands at 20 k-points) to 3.9 min (bands at 320 k-points) on 16 vCPUs, summing to 14 min.", "BoltzTraP2, band interpolation and Boltzmann transport, 5 runs (24 atoms): from 3 s (12 bands, 10 irreducible k-points) to 6 s (13 bands, 220 irreducible k-points) on 4 vCPUs, summing to 19 s.", "Together these used 3.8 vCPU-hours."]}}